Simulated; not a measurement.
{"formula": "TiTa2B6", "space_group": "P6/mmm", "property": "Bader charges", "method": {"name": "r²SCAN, with Bader's analysis of the density", "program": "our DFT code", "known_error": "In our tests on over 100 crystals, our DFT code's and VASP's mean charges of an element differed by 0.01 e in the median, and by about 0.3 e at most, in perchlorates, where our DFT code's match a calculation with all the electrons."}, "notes": ["A Bader charge is not an oxidation state: in a salt it's usually smaller, and in an alloy it also counts how the atoms share the space.", "Our own script averages the atoms' charges, and gives any maximum of the density on a bond between two like atoms of a non-metal or metalloid to those atoms.", "Electrons between the atoms, as in an electride, count as an atom's unless the density has a maximum there.", "The values leave out spin–orbit coupling."], "values": {"mean_charges_e": {"Ti": 1.49, "Ta": 1.54, "B": -0.76}, "mean_basin_volumes_Å3": {"Ti": 8.3, "Ta": 11.3, "B": 8.2}}, "structure": {"cell": {"a": 5.323, "c": 3.268}, "sites": [["Ti", "1a", 0, 0, 0], ["Ta", "2c", "1/3", "2/3", 0], ["B", "6k", 0.3307, 0, 0.5]], "relaxed_in": "r²SCAN", "starting_structure": "a guess, made by putting other elements into a known structure and scaling its cell"}, "ground_state": {"method": "r²SCAN", "program": "our DFT code", "energy_above_hull_meV_per_atom": 19, "magnetic_order": "none"}, "run_times": {"this_property": ["Our DFT code, r²SCAN single point with Bader charges (9 atoms, 1,500 k-points): 21 s on 4 vCPUs (AMD EPYC)."]}}